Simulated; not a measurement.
{"reaction": "Zr(CH3)F3 + Al(CH3)3 → Zr(CH3)2F2 + Al(CH3)2F", "what": "Exchange of ligands in the gas: F on Zr changes places with CH3 on the Al of Al(CH3)3.", "about": "One reaction of two uncharged molecules in the gas. The first is a precursor for atomic layer or chemical vapour deposition, a fragment of one or the product of its earlier exchanges, and the other a co-reactant, etchant, by-product or radical that it may meet. Such reactions run where doses overlap, and are only analogues of those on a surface. The reaction was listed by rule, so the same pair may react faster in another way, and its molecules may never have been made. Each is taken as a monomer, though some, such as BH3 and many of Al's, dimerise. Formulas show which atoms are joined, and no multiple bonds.", "method": {"program": "PySCF 2.15.1, in Gaussian basis sets with density fitting. Elements beyond Kr have scalar-relativistic core potentials, and lighter ones no relativity.", "search": "The learned potential OrbMol-v2 searched each molecule's shapes, conformers and spins. It sought the path from random guesses with the bonds half made, and by drawing the free molecules together, and followed each saddle down on both sides. Isomers of one complex are taken to interconvert freely.", "structures": "The lowest few forms of each molecule and the lowest path's saddles were relaxed in ωB97X-D3(BJ), in def2-TZVP with def2-SVP on C and H. So were that path's intermediates, and the reactants' complex and the deepest one where the potential binds them by over 34 kJ/mol, in one whole spin. That functional also gave the harmonic vibrations (by finite differences), the dipoles, the Mayer bond orders and the Hirshfeld charges, whose free atoms are spherical, spin-restricted Hartree–Fock ones.", "energies": "Single points on those structures in def2-TZVPD, with no counterpoise correction. ωB97M-V is the main method, and each molecule has the spin that is lowest in it. Open shells are unrestricted, and so is a singlet saddle, pair's complex or molecule with a partly filled d shell, where ωB97X-D3(BJ) finds that lower. Those states were tested for stability only in that functional, from which the others start. The d⁰ molecules of Cr, Ru and Os were tested too, unless a doubt says otherwise, but are taken as open shells only where all four functionals prefer that by 8 kJ/mol or more, since exact exchange favours it. Other singlet molecules are restricted and untested. r²SCAN has no exact exchange, and usually puts barriers too low. Spin–orbit coupling is left out, but for the levels of free O, OH and halogen atoms, which are from separate first-order PBE0 runs in our DFT code.", "CCSD(T)": "On restricted Hartree–Fock orbitals with a frozen core, in def2-TZVPP, plus MP2's change on going to def2-QZVPP. It isn't extrapolated to a complete basis. Transition metals' outer s and p shells, and the d shells of Ga to Br and In to I, are correlated in these valence bases with no counterpoise correction, which overbinds their saddles and complexes (by up to 26 kJ/mol, or 39%, in a few tests in MP2).", "thermal_terms": "Ideal gases at 1 bar, of rigid rotors with unscaled harmonic vibrations, each in one conformer. The entropy of modes under about 100 cm⁻¹ is damped by Grimme's formula. All the methods share these terms.", "rates": "Transition-state theory from the free reactants over each saddle, with Eckart's tunnelling. That is in series with their meeting, as hard spheres 5 Å across, and with the products' parting, by detailed balance with such a meeting (or for a single product, with its falling apart at kT/h). They're forward rates, in the limit of high pressure, with any complex in a steady state. An error of 10 kJ/mol changes one eightfold at 300 °C. The shared entropies' error can be tenfold too, and isn't in the spread."}, "known_errors": ["Against measurements on small molecules, ωB97M-V missed three of our five marks. Its reaction enthalpies are off by 7 kJ/mol on average (8%) in 27 cases with no transition metal, which passed, and by 20 (24%) in 14 with one, which missed. Its 16 rates of abstraction are off threefold on average, which passed. Its 12 other rates are off twentyfold, and their changes between like cases by 106%, which missed. The worst are its only two of transition metals: Ti(NMe2)4 with NH3 is ten million times too slow, for no known reason, and Fe(CO)4 with H2, which changes spin, 20,000 times too fast. Its 20 activation energies are off by 7 kJ/mol (42%), which missed. In that order CCSD(T), which lacks that Ti case, is off by 6%, 16%, elevenfold, eightfold and 21%. Four more cases have no calculated rate. Nearly all the rates are of silanes and germanes, and none is of Mo, W, Ru, Rh or Ir, nor of an exchange between centres, a silylation, an addition to an oxo or a transfer of O.", "In 47 random cases with a rate, most of them small, a separate search from other random starts gave one over ten times higher in 1 (2%), by 300,000 times, and over ten times lower in 2.", "DFT refines only the potential's lowest saddle for a stage, unless that fails. "], "molecules": {"Zr(CH3)F3": {"spin": "singlet", "reacting_bonds": ["Zr–F 1.90 Å, order 0.91"], "charges_e": ["Zr +0.96"], "dipole_D": 1.11, "symmetry_number": 3}, "Al(CH3)3": {"spin": "singlet", "reacting_bonds": ["Al–C 1.96 Å, order 1.05"], "dipole_D": 0.01, "symmetry_number": 6}, "Zr(CH3)2F2": {"spin": "singlet", "reacting_bonds": ["Zr–C 2.21 Å, order 1.01"], "charges_e": ["Zr +0.88"], "dipole_D": 1.36, "symmetry_number": 2}, "Al(CH3)2F": {"spin": "singlet", "reacting_bonds": ["Al–F 1.67 Å, order 1.06"], "charges_e": ["Al +0.65"], "dipole_D": 1.97, "symmetry_number": 2}}, "reaction_enthalpy_at_298_K_kJ_mol": {"ωB97M-V": 26.7, "PW6B95-D3(BJ)": 25.1, "PBE0-D3(BJ)": 27.6, "r²SCAN-D4": 27.9, "CCSD(T)": 23.4, "range": "4.5 kJ/mol, 17% of their mean size", "signs": "agree"}, "of_which_zero_point_kJ_mol": -2.3, "reaction_entropy_at_298_K_J_mol_K": 22.4, "ωB97M-V_reaction_free_energy_at_1_bar_kJ_mol": {"100 °C": 18.4, "200 °C": 16.3, "300 °C": 14.2, "400 °C": 12.2}, "paths": [{"whole_spin": "singlet", "tries": 64, "path": "The lowest found. A lower one may exist.", "stages": [{"no_barrier": "On the potential the free products can fall together into the reactants' complex with no barrier. ωB97X-D3(BJ) single points at 26 places on that approach, from +2 to -150 kJ/mol over those molecules in their lowest spins, show none over 4 kJ/mol, though one between two of them wouldn't show, and that functional and basis tend to bind more than ωB97M-V does."}], "lowest_complexes_found": [{"what": "the products' complex", "enthalpy_over_the_free_reactants_at_298_K_kJ_mol": {"ωB97M-V": -121.3, "PW6B95-D3(BJ)": -121.2, "PBE0-D3(BJ)": -113.3, "r²SCAN-D4": -123.2, "range": "9.9 kJ/mol, 8% of their mean size", "signs": "agree"}, "entropy_at_298_K_J_mol_K": -156.7, "parting": ["Zr–F 2.17 Å, order 0.37", "Al–C 4.38 Å, order 0.00"], "forming": ["Zr–C 2.20 Å, order 1.08", "Al–F 1.81 Å, order 0.59"], "other_bonds_between_the_two": ["F–Al 1.83 Å, order 0.56"], "charge_on_the_first_reactants_atoms_e": -0.01}, {"what": "an intermediate with both the old and the new bonds, off the path that was found", "enthalpy_over_the_free_reactants_at_298_K_kJ_mol": {"ωB97M-V": -81.2, "PW6B95-D3(BJ)": -85.6, "PBE0-D3(BJ)": -76.5, "r²SCAN-D4": -83.6, "range": "9.1 kJ/mol, 11% of their mean size", "signs": "agree"}, "entropy_at_298_K_J_mol_K": -181.9, "parting": ["Zr–F 2.20 Å, order 0.33", "Al–C 2.05 Å, order 0.78"], "forming": ["Zr–C 2.55 Å, order 0.37", "Al–F 1.80 Å, order 0.66"], "other_bonds_between_the_two": ["Zr–C 2.72 Å, order 0.26"], "charge_on_the_first_reactants_atoms_e": -0.15}]}], "rates": {"no_saddle": "The methods enter only by the reaction's free energy, so their agreement says nothing of the rate's error.", "°C": [100, 200, 300, 400], "log10_rate_constant_cm3_per_molecule_and_s": {"ωB97M-V": [-12.1, -11.3, -10.7, -10.4], "PW6B95-D3(BJ)": [-11.9, -11.1, -10.6, -10.3], "PBE0-D3(BJ)": [-12.2, -11.4, -10.8, -10.4], "r²SCAN-D4": [-12.3, -11.4, -10.8, -10.5], "CCSD(T)": [-11.6, -10.9, -10.5, -10.2], "range": [0.7, 0.5, 0.3, 0.3]}, "ωB97M-V_log10_chance_per_collision": [-2.6, -1.8, -1.3, -1.0], "ωB97M-V_limited_at_300_°C_by": "the products' parting, so this is only a ceiling, and the need to line up can make the real rate far lower"}, "doubts": ["Some of these results are doubtful; see the notes after them."], "notes_on_the_results": {"doubts": ["At 100 °C and 1 bar a complex's free energy in ωB97M-V is 62 kJ/mol under both the free reactants' and the products'. So once collisions have cooled it the pair can be held there, and the products may come far more slowly than this rate, which counts only free reactants."]}, "run_times": ["search over shapes, conformers and spins, with the learned potential OrbMol-v2, 4 runs (8 to 13 atoms): 19 to 26 s each on 4 vCPUs (AMD EPYC).", "ωB97X-D3(BJ) relaxations and vibrations, and single points in four functionals, in PySCF, 2 runs (8 to 11 atoms): 145 to 219 s each on 8 vCPUs (AMD EPYC).", "ωB97X-D3(BJ) relaxations and vibrations, and single points in four functionals, in PySCF, 2 runs (10 to 13 atoms): 127 to 320 s each on 4 vCPUs (AMD EPYC).", "search for a reaction's path, with the learned potential OrbMol-v2 (21 atoms): 412 s on 16 vCPUs (Intel Xeon).", "ωB97X-D3(BJ) single points along a path, in PySCF (21 atoms): 706 s on 8 vCPUs (AMD EPYC).", "ωB97X-D3(BJ) relaxation of a complex, its vibrations, and single points in four functionals, in PySCF, 2 runs (21 atoms): 3,102 to 4,023 s each on 8 vCPUs (AMD EPYC).", "CCSD(T) in a triple-zeta basis, and MP2 in that and a quadruple-zeta one, in PySCF, 3 runs (8 to 13 atoms): 176 to 500 s each on 8 vCPUs (AMD EPYC).", "CCSD(T) in a triple-zeta basis, and MP2 in that and a quadruple-zeta one, in PySCF (11 atoms): 582 s on 16 vCPUs (AMD EPYC)."]}